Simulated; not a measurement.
{"series": "Paramagnetic pairs with Mg on a site of Zr in monoclinic ZrO₂, at the charge -1", "what_changes": "its partner (a small v is a vacancy)", "about": "These values are gathered from the members' own records, and the series may have further members that aren't given here. A pair of members is compared in the methods that have both. The methods disagree on it if two put it in opposite orders, each by more than any stated margin, and it's otherwise too close to tell if one is within that margin. Signs are counted likewise. A percentage is null where the mean size is within the margin. Agreement between methods doesn't show that they're right.", "quantities": [{"quantity": "the principal hyperfine coupling of ¹⁷O, for the shell and along the axis where it's largest in HSE06, in MHz", "methods_and_checks": ["These are calculated by DFT in VASP, in HSE06, a dielectric-dependent PBE0, r²SCAN and PBEsol, all at HSE06's static structure, with no spin–orbit coupling. Even in the hybrids, a small isotropic part can be off by tens of per cent or more for that reason, as each record's tests on radicals show. Each cell has one k-point. For the same spin density a coupling goes as 1/S. Against measured couplings, HSE06's median error in size was 7% for nuclei other than transition-metal guests' own, which passed our check, and 39% for those, which missed it: d³ and d⁵ ions were too small, and the d⁷ and d⁸ ions of Co, Ni and Cu too large."], "members": [{"member": "C_O, S = 1/2", "note": "on site 2 of O's 2 kinds (3 Zr at a mean 2.09 Å in the crystal); a small coupling of Zr is rough; never the lowest charge", "HSE06": -60.8, "DD-PBE0": -59.3, "r²SCAN": -68.7, "PBEsol": -50.6}, {"member": "Ge_Zr, S = 1/2", "note": "a small coupling of Zr is rough; never the lowest charge", "HSE06": -244.0, "DD-PBE0": -236.0, "r²SCAN": -264.0, "PBEsol": -194.0}, {"member": "Hf_Zr, S = 1/2", "note": "a small coupling of Zr is rough; never the lowest charge", "HSE06": -300.0, "DD-PBE0": -292.0, "r²SCAN": -325.0, "PBEsol": -201.0}, {"member": "Si_Zr, S = 1/2", "note": "a small coupling of Zr is rough; never the lowest charge", "HSE06": -302.0, "DD-PBE0": -294.0, "r²SCAN": -335.0, "PBEsol": -225.0}, {"member": "Ti_Zr, S = 1/2", "note": "a small coupling of Zr is rough; never the lowest charge", "HSE06": -298.0, "DD-PBE0": -289.0, "r²SCAN": -323.0, "PBEsol": -202.0}, {"member": "v_O, S = 1/2", "note": "on site 2 of O's 2 kinds (3 Zr at a mean 2.09 Å in the crystal); a small coupling of Zr is rough; the PAW file's error in its metal's a is large", "HSE06": -16.6, "DD-PBE0": -16.6, "r²SCAN": -19.9, "PBEsol": -15.6}], "agreement": {"margin": 1.0, "all methods": {"on_each_member's_sign": {"agree": 6, "disagree": 0}, "on_each_pair's_order": {"agree": 14, "disagree": 0, "too_close_to_tell": 1}}, "DD-PBE0 against HSE06": {"on_each_member's_sign": {"agree": 6, "disagree": 0}, "on_each_pair's_order": {"agree": 15, "disagree": 0}, "mean_difference": 5.75, "mean_absolute_difference_as_percent_of_the_mean_size": 2.8, "mean_absolute_difference_in_changes_between_members_as_percent_of_their_mean_size": 2.9}, "r²SCAN against HSE06": {"on_each_member's_sign": {"agree": 6, "disagree": 0}, "on_each_pair's_order": {"agree": 15, "disagree": 0}, "mean_difference": -19.0, "mean_absolute_difference_as_percent_of_the_mean_size": 9.3, "mean_absolute_difference_in_changes_between_members_as_percent_of_their_mean_size": 9.3}, "PBEsol against HSE06": {"on_each_member's_sign": {"agree": 6, "disagree": 0}, "on_each_pair's_order": {"agree": 14, "disagree": 0, "too_close_to_tell": 1}, "mean_difference": 55.5, "mean_absolute_difference_as_percent_of_the_mean_size": 27.3, "mean_absolute_difference_in_changes_between_members_as_percent_of_their_mean_size": 35.2}}}, {"quantity": "the principal hyperfine coupling of ⁹¹Zr, for the shell and along the axis where it's largest in HSE06, in MHz", "methods_and_checks": ["These are calculated by DFT in VASP, in HSE06, a dielectric-dependent PBE0, r²SCAN and PBEsol, all at HSE06's static structure, with no spin–orbit coupling. Even in the hybrids, a small isotropic part can be off by tens of per cent or more for that reason, as each record's tests on radicals show. Each cell has one k-point. For the same spin density a coupling goes as 1/S. Against measured couplings, HSE06's median error in size was 7% for nuclei other than transition-metal guests' own, which passed our check, and 39% for those, which missed it: d³ and d⁵ ions were too small, and the d⁷ and d⁸ ions of Co, Ni and Cu too large."], "members": [{"member": "C_O, S = 1/2", "note": "on site 2 of O's 2 kinds (3 Zr at a mean 2.09 Å in the crystal); a small coupling of Zr is rough; never the lowest charge", "HSE06": -85.0, "DD-PBE0": -81.7, "r²SCAN": -75.4, "PBEsol": -76.5}, {"member": "Ge_Zr, S = 1/2", "note": "a small coupling of Zr is rough; never the lowest charge", "HSE06": 14.7, "DD-PBE0": 13.9, "r²SCAN": 12.2, "PBEsol": 10.4}, {"member": "Hf_Zr, S = 1/2", "note": "a small coupling of Zr is rough; never the lowest charge", "HSE06": 12.7, "DD-PBE0": 12.0, "r²SCAN": 12.1, "PBEsol": 10.2}, {"member": "Si_Zr, S = 1/2", "note": "a small coupling of Zr is rough; never the lowest charge", "HSE06": 14.2, "DD-PBE0": 13.1, "r²SCAN": 13.8, "PBEsol": 11.3}, {"member": "Ti_Zr, S = 1/2", "note": "a small coupling of Zr is rough; never the lowest charge", "HSE06": 12.8, "DD-PBE0": 11.7, "r²SCAN": 11.7, "PBEsol": 9.14}, {"member": "v_O, S = 1/2", "note": "on site 2 of O's 2 kinds (3 Zr at a mean 2.09 Å in the crystal); a small coupling of Zr is rough; the PAW file's error in its metal's a is large", "HSE06": -128.0, "DD-PBE0": -124.0, "r²SCAN": -127.0, "PBEsol": -131.0}], "agreement": {"margin": 1.0, "all methods": {"on_each_member's_sign": {"agree": 6, "disagree": 0}, "on_each_pair's_order": {"agree": 11, "disagree": 0, "too_close_to_tell": 4}}, "DD-PBE0 against HSE06": {"on_each_member's_sign": {"agree": 6, "disagree": 0}, "on_each_pair's_order": {"agree": 13, "disagree": 0, "too_close_to_tell": 2}, "mean_difference": 0.6, "mean_absolute_difference_as_percent_of_the_mean_size": 4.1, "mean_absolute_difference_in_changes_between_members_as_percent_of_their_mean_size": 3.8}, "r²SCAN against HSE06": {"on_each_member's_sign": {"agree": 6, "disagree": 0}, "on_each_pair's_order": {"agree": 11, "disagree": 0, "too_close_to_tell": 4}, "mean_difference": 1.0, "mean_absolute_difference_as_percent_of_the_mean_size": 5.7, "mean_absolute_difference_in_changes_between_members_as_percent_of_their_mean_size": 6.6}, "PBEsol against HSE06": {"on_each_member's_sign": {"agree": 6, "disagree": 0}, "on_each_pair's_order": {"agree": 12, "disagree": 0, "too_close_to_tell": 3}, "mean_difference": -1.31, "mean_absolute_difference_as_percent_of_the_mean_size": 9.3, "mean_absolute_difference_in_changes_between_members_as_percent_of_their_mean_size": 6.7}}}]}